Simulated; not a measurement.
{"property": "segregation of a dopant, solute or vacancy to a planar fault", "host": "HfN", "host_structure": "rock-salt", "fault": "coherent twin boundary through the cations on (1 1 1)", "guest": "Sc on a site of Hf", "series": ["Guests on sites of Hf at the coherent twin boundary through the cations on (1 1 1) in rock-salt HfN"], "definition": "A segregation energy is that of the cell with the guest at a site, less that with it at the reference, 7.9 Å from the fault's middle. A negative one means that the fault binds the guest. The crystal is mirrored across the boundary.", "method": "r²SCAN, with plane waves and PAW, in a fixed periodic cell of 252 sites, in which the faults lie 18 Å apart and the guest 9.6 Å from its images. The learned potential PET-MAD, which knows no charge, relaxed 12 starts, with the guest or its neighbours pushed off each site. r²SCAN relaxed every atom, from each ideal site, keeping each start's symmetry. The plane waves faded out smoothly about a cutoff of 510 eV, with Gaussian smearing of 0.2 eV, and energies are taken to zero width. It was relaxed on 3×3×1 k-points, and its energy is on 8×8×2. The DFT code's search for lower electronic states ran on each final structure, on the coarser mesh, and included magnetic ones. PBEsol and RPBE repeated the main sites as single points on r²SCAN's structures, at 480 and 480 eV. The structures were scaled by 0.995 for PBEsol and 1.011 for RPBE, which brings the pure host to that functional's own volume. There is no spin–orbit coupling, and no vibration or temperature. Neighbours are listed out to 2.76 Å, or to 1.22 times the nearest one's distance if that is more. The guest was also pushed 0.3 Å and relaxed again, at the twin's own site along the normal and both ways in the plane, and at the farthest site along the normal.", "known_errors": "These segregation energies haven't been checked against measurements. Wider or longer cells, or denser k-meshes, moved the energies of ten substitutional solutes in nonmagnetic elemental metals by 0.005 eV (5%) on average, and at most by 0.02. Larger cells weren't tried in compounds. A search with three times the starts and no symmetry changed one of 13 cases drawn at random, none of them an interstitial, by over 0.01 eV. That was Ni in TiN, by 0.06, which can leave its site in several directions. A metal's expansion is an estimate, corrected by the finer mesh's stress and a guessed stiffness, and can differ by 0.05 Å from its relaxed structure's.", "segregation_energy_on_the_site_nearest_the_fault's_middle_eV": {"r2SCAN": 0.441, "PBEsol": 0.359, "RPBE": 0.355}, "agreement": "The methods agree on the sign. They span 0.086, or 22% of their mean size.", "lowest_site_near_the_fault": {"height_ang": -2.65, "segregation_energy_eV": {"r2SCAN": -0.005, "PBEsol": -0.003, "RPBE": 0.0}}, "sites": [{"height_ang": 0.0, "segregation_energy_eV": {"r2SCAN": 0.441, "PBEsol": 0.359, "RPBE": 0.355}, "r2SCAN": {"without_the_guest": {"neighbours_ang": "6 N at 2.313", "bader_charge_e": 1.76}, "neighbours_ang": "6 N at 2.331", "move_off_the_site_ang": 0.0, "bader_charge_e": 1.63, "segregation_on_the_coarser_mesh_eV": 0.469}}, {"height_ang": -2.65, "segregation_energy_eV": {"r2SCAN": -0.005, "PBEsol": -0.003, "RPBE": 0.0}, "r2SCAN": {"without_the_guest": {"neighbours_ang": "3 N at 2.235, 3 N at 2.255", "bader_charge_e": 2.11}, "neighbours_ang": "3 N at 2.232, 3 N at 2.271", "move_off_the_site_ang": 0.02, "bader_charge_e": 1.77, "segregation_on_the_coarser_mesh_eV": 0.028}}, {"height_ang": -5.28, "segregation_energy_eV": {"r2SCAN": -0.013}, "r2SCAN": {"without_the_guest": {"neighbours_ang": "3 N at 2.259, 3 N at 2.279", "bader_charge_e": 2.0}, "neighbours_ang": "3 N at 2.255, 3 N at 2.275", "move_off_the_site_ang": 0.0, "bader_charge_e": 1.73, "segregation_on_the_coarser_mesh_eV": -0.007}}, {"height_ang": -7.87, "role": "the reference", "stands_at_eV": 0.0, "r2SCAN": {"without_the_guest": {"neighbours_ang": "3 N at 2.257, 3 N at 2.265", "bader_charge_e": 2.03}, "neighbours_ang": "3 N at 2.259, 3 N at 2.265", "move_off_the_site_ang": 0.0, "bader_charge_e": 1.73}}], "change_in_the_fault's_energy_for_each_percent_of_those_sites_mJ_per_m2": {"about": "It's an estimate for dilute guests spread at random, with no segregation. One part sums the energies on the 3 atomic planes of Hf nearest the fault, and is uncertain by about 0.7, from the reference alone. The other is from the fault's own stress, as each per cent changes the lattice by −0.011%, taken as alike along all axes.", "r2SCAN": 7.1, "its_parts": {"from_the_sites": 7.8, "from_the_lattice": -0.7}}, "relaxation_volume_at_the_reference_from_the_cell's_pressure_r2SCAN_ang3": -0.8, "clean_fault_r2SCAN": {"energy_mJ_per_m2": -98.4, "expansion_along_the_normal_ang": 0.09, "volume_for_each_site_ang3": 11.64}, "perfect_crystal_r2SCAN": {"space_group": "Fm-3m (225)", "unstrained_cell_to_which_the_indices_refer": {"a_ang": 4.526, "b_ang": 4.526, "c_ang": 4.526, "alpha": 90.0, "beta": 90.0, "gamma": 90.0}, "bulk_modulus_at_fixed_shape_and_sites_GPa": 282}, "structures_r2SCAN": {"about": "The atoms are those nearest the guest, in Å from it, with z along the fault's normal.", "cell_ang": [[9.6, 0.0, 0.0], [-4.8, 8.314, 0.0], [0.0, 0.0, 36.737]], "at_a_height_of_0.0_ang": ["Sc 0.000 0.000 0.000", "N -1.617 -0.933 -1.396", "N -1.617 -0.933 1.396", "N 0.000 1.867 -1.396", "N 0.000 1.867 1.396", "N 1.617 -0.933 -1.396", "N 1.617 -0.933 1.396", "Hf 1.593 2.778 0.000", "Hf -1.609 -2.769 0.000", "Hf 3.202 -0.009 0.000", "Hf 1.609 -2.769 0.000", "Hf -3.202 -0.009 0.000", "Hf -1.593 2.778 0.000", "Hf 1.592 0.919 -2.624", "Hf 1.592 0.919 2.624", "Hf 0.000 -1.838 -2.624", "Hf 0.000 -1.838 2.624", "Hf -1.592 0.919 -2.624", "Hf -1.592 0.919 2.624", "N 0.000 0.000 -3.941", "N 0.000 0.000 3.941", "N 3.200 1.848 -1.388", "N 3.200 1.847 1.388", "N 0.000 -3.695 -1.388", "N 0.000 -3.695 1.388", "N -3.200 1.848 -1.388", "N -3.200 1.847 1.388"], "at_the_reference": ["Sc 0.000 0.000 0.000", "N 1.599 0.923 1.301", "N 0.000 -1.846 1.301", "N -1.599 0.923 1.301", "N -1.603 -0.925 -1.307", "N 0.000 1.850 -1.307", "N 1.603 -0.925 -1.307", "Hf -1.596 -0.921 2.594", "Hf 0.000 1.842 2.594", "Hf 1.596 -0.921 2.594", "Hf 1.596 2.763 0.006", "Hf -1.595 -2.764 0.006", "Hf 3.191 0.000 0.006", "Hf 1.595 -2.764 0.006", "Hf -3.191 0.000 0.006", "Hf -1.596 2.763 0.006", "Hf 1.596 0.921 -2.606", "Hf 0.000 -1.843 -2.606", "Hf -1.596 0.921 -2.606", "N 0.000 0.000 -3.911", "N 3.201 -1.848 1.299", "N 0.000 3.697 1.299", "N -3.201 -1.848 1.299", "N 3.202 1.849 -1.306", "N 0.000 -3.697 -1.306", "N -3.202 1.849 -1.306", "N 0.000 0.000 3.933"]}, "run_times": ["r²SCAN relaxation of the perfect crystal, in the DFT code (2 atoms): 21 s on 8 vCPUs (AMD EPYC).", "a search of a boundary's structures on the learned potential PET-MAD (28 atoms): 53 s on 16 vCPUs (AMD EPYC).", "r²SCAN relaxation of a fault, with single points of it and of the perfect crystal, in the DFT code (28 atoms): 845 s on 16 vCPUs (AMD EPYC).", "a search of a guest's sites and forms on the learned potential PET-MAD (252 atoms): 71 s on 16 vCPUs (AMD EPYC).", "r²SCAN runs of the wide cell without a guest, in the DFT code, 2 runs (252 atoms): 269 to 1,404 s each on 16 vCPUs (AMD EPYC, Intel Xeon).", "r²SCAN relaxation and single point of a guest at one site, in the DFT code, 8 runs (252 atoms): 100 to 153 s each on one H100.", "PBEsol search for the perfect crystal's volume, in the DFT code (2 atoms): 9 s on 8 vCPUs (AMD EPYC).", "PBEsol single points on r²SCAN's structures, in the DFT code, 3 runs (252 atoms): 68 to 79 s each on one H100.", "RPBE search for the perfect crystal's volume, in the DFT code (2 atoms): 13 s on 8 vCPUs (AMD EPYC).", "RPBE single points on r²SCAN's structures, in the DFT code, 3 runs (252 atoms): 73 to 78 s each on one H100."]}